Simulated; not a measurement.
{"formula": "Mg2PdO4", "space_group": "Cmmm", "property": "phonon spectrum", "method": {"name": "harmonic phonons by finite displacements in r²SCAN", "program": "The DFT code for the forces and phonopy 4.13 for the dynamical matrices, with our own scripts for the force constants, their interpolation and the sums", "known_error": "In our tests of r²SCAN on insulators without moments, the highest optical frequency at Γ, without any longitudinal shift, was typically 1.3% from the measured one (91 crystals) and the entropy at 298 K 1.2% (62), with nine in ten within about 6 and 4%, but one soft polar mode was 30% too low. Those tests had phonopy's usual interpolation, and not this one, which hasn't been tested against measurement. It's least sure for the softest sound waves, which it can make too stiff or too soft, and so for the displacements, above all in layers, chains or molecules."}, "notes": ["The force constants are from frozen waves at 8 distinct wavevectors, on a superlattice that is at least 11 Å across.", "The LO–TO splitting is from Born charges and ε∞ found by perturbation theory with r²SCAN.", "The optical frequencies at Γ are without the shift of the longitudinal modes.", "The sums over the modes are given whether or not the crystal survives to each temperature, and leave out anharmonicity and thermal expansion.", "An instability between the calculated wavevectors could be missed, as could a weak one to a uniform strain.", "The Debye temperature is that of a Debye spectrum with the same mean frequency, and can lie far from the usual one, which rests on the sound waves.", "Wavevectors q are in the reciprocal axes of the conventional cell. After ≡ comes the shortest equivalent one.", "The remaining notes are on the crystal's structure and ground state.", "In our tests on compounds of Rh, Ir, Pd, Pt or Au with oxygen or a halogen, the gap in r²SCAN was typically 30 to 50% narrower than HSE06's, which may itself be too wide."], "values": {"has_imaginary_modes": false, "highest_frequency_cm-1": 681, "optical_frequencies_at_gamma_cm-1": [169, 228, 249, 303, 323, 334, 340, 416, 430, 433, 495, 523, 526, 533, 539, 576, 601, 608], "highest_longitudinal_frequency_at_gamma_cm-1": 681, "frequencies_at_zone_boundary_cm-1": {"q = (1, 0, 0) ≡ (0, 1, 0)": [79, 133, 138, 162, 188, 248, 270, 344, 363, 383, 402, 450, 463, 463, 511, 534, 537, 566, 609, 611, 614], "q = (1/2, 1/2, 0)": [82, 94, 153, 198, 234, 237, 261, 354, 359, 371, 376, 411, 473, 488, 534, 536, 537, 554, 576, 593, 661], "q = (1, 0, 1/2)": [165, 203, 206, 254, 293, 311, 328, 337, 362, 388, 401, 482, 488, 505, 511, 516, 530, 542, 580, 591, 592], "q = (0, 0, 1/2)": [196, 218, 224, 232, 323, 328, 354, 367, 384, 398, 442, 470, 471, 489, 495, 512, 517, 546, 556, 582, 596], "q = (1/2, 1/2, 1/2)": [200, 224, 228, 232, 298, 332, 363, 374, 376, 399, 412, 451, 472, 492, 510, 517, 519, 549, 573, 580, 583]}, "dispersion_cm-1": {"(ζ, 0, 0)": {"ζ = 0": [0, 0, 0, 177, 228, 249, 303, 334, 340, 340, 416, 433, 495, 520, 523, 526, 533, 539, 576, 601, 654], "ζ = 1/4*": [47, 55, 80, 207, 229, 231, 283, 349, 349, 350, 393, 427, 492, 515, 524, 530, 534, 538, 578, 604, 651], "ζ = 1/2*": [91, 106, 121, 200, 233, 234, 275, 340, 361, 375, 381, 411, 483, 495, 529, 531, 539, 540, 584, 607, 644], "ζ = 3/4*": [122, 132, 136, 173, 173, 243, 293, 326, 364, 392, 395, 430, 466, 471, 524, 532, 538, 556, 593, 610, 630], "ζ = 1": [79, 133, 138, 162, 188, 248, 270, 344, 363, 383, 402, 450, 463, 463, 511, 534, 537, 566, 609, 611, 614]}, "(0, ζ, 0)": {"ζ = 0": [0, 0, 0, 169, 228, 249, 307, 323, 334, 340, 430, 433, 469, 518, 523, 526, 533, 539, 576, 608, 681], "ζ = 1/4*": [38, 40, 69, 161, 221, 248, 312, 313, 340, 349, 431, 431, 461, 512, 523, 533, 533, 539, 582, 608, 674], "ζ = 1/2*": [68, 78, 130, 143, 203, 248, 296, 325, 354, 359, 424, 435, 451, 497, 521, 534, 538, 545, 593, 608, 655], "ζ = 3/4*": [81, 112, 135, 172, 180, 248, 278, 338, 363, 372, 412, 445, 452, 480, 515, 534, 537, 559, 601, 610, 631], "ζ = 1": [79, 133, 138, 162, 188, 248, 270, 344, 363, 383, 402, 450, 463, 463, 511, 534, 537, 566, 609, 611, 614]}, "(0, 0, ζ)": {"ζ = 0": [0, 0, 0, 169, 240, 249, 303, 323, 334, 340, 416, 430, 451, 495, 523, 526, 533, 576, 601, 608, 675], "ζ = 1/8*": [51, 58, 115, 173, 266, 270, 299, 319, 357, 358, 411, 425, 467, 487, 519, 529, 542, 576, 589, 596, 667], "ζ = 1/4*": [116, 116, 184, 213, 286, 305, 317, 341, 396, 397, 399, 411, 475, 495, 508, 537, 542, 548, 578, 583, 645], "ζ = 3/8*": [175, 178, 201, 265, 292, 322, 340, 377, 393, 404, 412, 439, 485, 493, 503, 512, 528, 544, 566, 581, 614], "ζ = 1/2": [196, 218, 224, 232, 323, 328, 354, 367, 384, 398, 442, 470, 471, 489, 495, 512, 517, 546, 556, 582, 596]}}, "density_of_states": {"bin_width_cm-1": 40, "percent_of_modes": [0, 1, 3, 4, 5, 6, 6, 7, 7, 11, 6, 7, 11, 13, 9, 4, 1]}, "mean_frequency_cm-1": 399, "mean_frequency_by_element_cm-1": {"Mg": 313, "Pd": 281, "O": 472}, "debye_temperature_of_the_mean_frequency_K": 766, "widest_gap_cm-1": 0, "zero_point_energy_meV_per_atom": 74.3, "vibrational_free_energy_meV_per_atom": {"50 K": 74, "100 K": 74, "200 K": 68, "298 K": 56, "600 K": -15, "1000 K": -164}, "vibrational_entropy_J_per_K_mol_atoms": {"50 K": 0.4, "100 K": 2.3, "200 K": 8.5, "298 K": 14.8, "600 K": 29.5, "1000 K": 41.5}, "isochoric_heat_capacity_J_per_K_mol_atoms": {"50 K": 1.2, "100 K": 5.0, "200 K": 13.3, "298 K": 18.2, "600 K": 22.9, "1000 K": 24.2}, "isochoric_specific_heat_at_298_K_J_per_g_K": 0.581, "mean_on_site_force_constant_N_per_m": {"Mg": 155, "Pd": 684, "O": 223}, "rms_displacement_along_one_axis_at_298_K_Å": {"Mg": 0.074, "Pd": 0.052, "O": 0.069}, "rms_displacement_along_one_axis_at_0_K_Å": {"Mg": 0.05, "Pd": 0.029, "O": 0.051}, "rms_displacement_by_axis_at_298_K_Å": {"Mg": {"a": 0.075, "b": 0.078, "c": 0.068}, "Pd": {"a": 0.058, "b": 0.051, "c": 0.047}, "O": {"a": 0.071, "b": 0.069, "c": 0.067}}}, "structure": {"cell": {"a": 5.951, "b": 8.487, "c": 3.001}, "sites": [["Mg", "4e", 0.25, 0.25, 0], ["Pd", "2c", 0.5, 0, 0.5], ["O", "4g", 0.2777, 0, 0], ["O", "4j", 0, 0.2635, 0.5]], "relaxed_in": "r²SCAN", "starting_structure": "a guess, made by putting other elements into another crystal's structure, and relaxing or resizing it with learned potentials"}, "ground_state": {"method": "r²SCAN", "program": "dft", "energy_above_hull_meV_per_atom": 0, "magnetic_order": "none"}, "notes_on_the_results": {"notes": ["For the interpolation, each force constant, apart from the dipoles' part, which is summed by Ewald's method, is shared among its pair's periodic images, with weights that fall as the seventh power of their distance, and the shares are then adjusted to meet Born and Huang's conditions of rotational invariance and zero stress. That leaves the modes at the superlattice's own wavevectors as they were calculated.", "The zone's boundary is listed only where a wave doubles the cell. The softest mode there has 68% of its kinetic energy on Mg and 32% on O. Mg moves furthest.", "The spectrum has no gap wider than 6 cm⁻¹.", "The dispersion's lines are in the reciprocal axes of the conventional cell, and run from Γ up to the wave that doubles the primitive cell. A point with * is interpolated, which is least sure for the lowest branches, and can make a real mode imaginary, or an imaginary one real. At ζ = 0 the longitudinal modes have their shift for that direction."]}, "run_times": {"this_property": ["r²SCAN single point, 11 runs (7 atoms, 432 k-points): 10 to 22 s each on 4 vCPUs (AMD EPYC), summing to 3.3 min.", "r²SCAN single point, 39 runs: from 7 s (14 atoms, 216 k-points) to 36 s (28 atoms, 108 k-points) on 16 vCPUs, summing to 11 min.", "r²SCAN DFPT permittivity and Born charges with their ground state (7 atoms, 224 k-points, further k-points of its own for the field's response): 11 s on 16 vCPUs (AMD EPYC).", "phonopy, phonon spectrum and thermal properties from given force constants (7 atoms): 2 s on 4 vCPUs (AMD EPYC).", "phonopy, phonon spectrum and thermal properties from given force constants (7 atoms): 11 s on 1 vCPU (Intel Xeon).", "phonopy, phonon density of states from given force constants (7 atoms): 4 s on 1 vCPU (Intel Xeon).", "phonopy, phonon dispersion from given force constants (7 atoms): 1 s on 1 vCPU (Intel Xeon).", "Together these used 3.2 vCPU-hours."]}}